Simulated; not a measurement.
{"formula": "YAs2O4Cl", "space_group": "P42_12", "property": "band gap", "method": {"name": "HSE06, without phonons or spin–orbit coupling, but for the values that name the coupling", "program": "dft", "known_error": "In our tests on crystals other than halides to which it gave 4 to 6 eV, HSE06 missed 14 measured band gaps by 0.4 eV on average, nearly always too narrow, and 28 edges of absorption by as much, either way."}, "notes": ["HSE06's band edges were sought on its k-mesh, at points where the ground state's bands lie at or near their edges, and where its own levels pointed to a narrower gap. So a place that symmetry doesn't fix is usually taken from those bands, and is only rough.", "Coordinates of k are in the reciprocal axes of the conventional cell."], "values": {"band_gap_eV": 4.31, "gap_type": "indirect", "valence_top_at": "near k = (0, 0, 0.22)", "conduction_bottom_at": "Z", "least_direct_gap_eV": 4.35, "least_direct_gap_at": "near k = (0, 0, 0.4)", "band_gap_with_spin_orbit_eV": 4.29}, "structure": {"cell": {"a": 7.68, "c": 8.17}, "sites": [["Y", "2a", 0, 0, 0], ["Y", "2c", 0, 0.5, 0.0581], ["As", "8g", 0.1703, 0.251, 0.7146], ["O", "8g", 0.0464, 0.739, 0.8328], ["O", "8g", 0.0945, 0.2389, 0.1455], ["Cl", "2b", 0, 0, 0.5], ["Cl", "2c", 0, 0.5, 0.4427]], "relaxed_in": "r²SCAN", "starting_structure": "a guess, made by putting other elements into another crystal's structure, and relaxing or resizing it with learned potentials"}, "ground_state": {"method": "r²SCAN", "program": "dft", "energy_above_hull_meV_per_atom": 0, "band_gap_eV": 3.55, "magnetic_order": "none"}, "notes_on_the_results": {"notes": ["At their nearest, the two edges' k-points lie 0.21 Å⁻¹ apart.", "The gap with spin–orbit coupling is HSE06's, less the 0.02 eV that the coupling takes from the gap in r²SCAN on this structure."]}, "run_times": {"this_property": ["HSE06 single point with band energies (32 atoms, 3×3×3 k-mesh, bands at 7 k-points): 97 s on 16 vCPUs (Intel Xeon).", "r²SCAN+SOC single point with band energies (32 atoms, 3×3×3 k-mesh, with a search for the band edges over many further k-points): 2.0 min on 16 vCPUs (Intel Xeon).", "Together these used 58 vCPU-minutes.", "Of these, the runs added for a study of the band edges with spin–orbit coupling (methods run: r²SCAN+SOC) used 32 vCPU-minutes.", "A calculation may also rest on runs that weren't added for it."]}}